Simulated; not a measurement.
{"property": "binding of a point defect to a dislocation", "host": "Nb", "host_structure": "bcc", "dislocation": "1/2⟨111⟩ screw dislocation", "burgers_vector": "1/2⟨111⟩, 2.83 Å long", "line": "⟨111⟩", "defect": "Nb vacancy", "series": ["Substitutes for Nb, and its vacancy, at the 1/2⟨111⟩ screw dislocation in Nb, by defect", "Nb vacancy at the dislocations of Nb, by dislocation", "A vacancy at the 1/2⟨111⟩ screw dislocation in bcc elements, by host"], "definition": "The defect's energy in the perfect crystal less that at its best place found at the core, each over the same cell without it, so that a positive value means attraction. The defect is defined by the atoms added and removed, and may take any shape.", "cell": "A periodic cell of 405 atoms, 8.5 Å long along the line, has two straight dislocations of opposite sign. Each lies 20 Å from the nearest other, and the cell was strained to cancel its mean normal stresses across the line, which leaves shear stresses of up to 0.1 GPa. One dislocation takes the defect.", "method": "Plane-wave PAW DFT in our DFT code, at 0 K, with no vibrations or spin–orbit coupling. Every run has a cutoff of 330 eV (the middle of its fade, and below the program's default for many elements) and Gaussian smearing of 0.25 eV. PBEsol relaxed the structures, at its own lattice. The values in r²SCAN and RPBE are single points on those, scaled to each one's own volume. Each supercell's energy follows our DFT code's search for lower electronic states, magnetic ones included. The reference is a perfect supercell of 216 atoms with the same length along the line. Forces are under 0.02 eV/Å, with the atoms over 11 Å across the line from the defect held, on a 1×1×2 k-mesh that is shifted by a quarter step. Half-shifted meshes of 2×2×7 and 3×3×7 in the two cells, run from the same moments with no new search, change PBEsol's binding by +0.01 eV, which is added to each method's value. They also decide between places within 0.08 eV.", "search": "At the core the learned potential PET-MAD made 31 relaxations, from unlike sites and from random leaps. DFT relaxed 3 structures: the lowest of those and some sites picked for their strain or bonding. The perfect crystal was searched likewise, with 1 in DFT.", "known_errors": "This kind of calculation narrowly missed its check against measurements. r²SCAN gave 9 of 13 bindings within a factor of 1.5 (median error 18%), while H in Al, N in Fe, O in Ta and Ag in Al were 36 to 70% too weak. Differences between like cases had 13 of 16 signs right, but a median error of 53%, where 50% was allowed. That covers only the hosts Al, Fe, Ni, Cu, Ag, Ta and W. In a test with embedded-atom potentials, this cell bound a vacancy 1% more strongly in W and 7% more strongly in Fe than a cell over twice as wide. In 5 DFT repeats, a line at least half as long again changed the binding by 0.015 eV (3%) on average. In 11 random cases, a search twice as wide and from another seed changed none by over 0.03 eV (3%). On nine bindings in Al, Cu, Mo and W, eight of them in smaller cells, r²SCAN in VASP differed by 0.012 eV (2%) on average, and by at most 0.035 eV (9%). On 27 in Al, Nb and Ta it differed by 0.029 eV (4%) on average, and most for Fe, whose moments differed too: by 0.12 eV (14%) in Ta, and by 0.23 eV in Nb, where our DFT code found no binding. In 58 tests of r²SCAN, PBEsol and RPBE on small cells, these settings gave forces within 0.5% of those at 600 eV with the default cores.", "binding_energy_eV": {"PBEsol": 0.56, "r²SCAN": 0.54, "RPBE": 0.51}, "agreement": "All find attraction. They span 0.05 eV, or 9% of their mean size.", "by_place": {"about": "PBEsol's binding at each unlike place that it relaxed, on the relaxations' mesh, plus the finer meshes' change of the best place's binding. So the other rows can be 0.1 eV off.", "columns": ["x from the core's middle (Å)", "y", "the clean site's volume (% over the crystal's)", "nearest atoms", "binding (eV)"], "rows": [[0.2, 1.8, 2.7, "8 Nb at 2.52–2.85 Å from the defect's middle", 0.56], [-2.5, 1.8, 0.8, "10 Nb at 2.57–3.11 Å from the defect's middle", 0.5], [9.7, -9.7, 0.1, "14 Nb at 2.68–3.34 Å from the defect's middle", 0.01, "between the dislocations"]]}, "structures_in_PBEsol": {"about": "Of the main states. Atoms are given in Å from the middle of the defect, with z along the line, and at the core y normal to {110}. The crystal's nearest neighbours are 2.83 Å apart.", "clean_core": {"atoms_unlike_the_crystal's_by_common_neighbour_analysis_in_2.83_ang_of_line": {"other": 3}}, "at_the_core": {"ang_from_the_core's_middle": 1.8, "clean_site's_Voronoi_volume_percent_over_the_crystal's": 2.7, "nearest_atoms": "8 Nb at 2.52–2.85 Å from the defect's middle", "ang_off_its_site": 0.0, "host_atoms_that_moved_over_0.3_bonds": 0, "moment_added_to_the_cell_muB": 0.0, "atoms": ["Nb 2.51 -0.01 0.28", "Nb -2.51 0.00 -0.28", "Nb -0.04 0.01 2.65", "Nb 0.05 0.01 -2.68", "Nb -1.30 -2.29 -0.85", "Nb 1.31 -2.30 0.88", "Nb -1.28 2.30 1.10", "Nb 1.27 2.30 -1.12", "Nb 1.31 2.37 1.72", "Nb -1.31 2.37 -1.74", "Nb 1.40 -2.40 -1.99", "Nb -1.39 -2.40 2.01", "Nb 2.73 -0.03 -2.52", "Nb -2.73 -0.02 2.52", "Nb 2.63 -0.01 3.15", "Nb -2.64 -0.01 -3.15"]}, "in_the_perfect_crystal": {"nearest_atoms": "14 Nb at 2.71–3.32 Å from the defect's middle", "ang_off_its_site": 0.0, "host_atoms_that_moved_over_0.3_bonds": 0, "moment_added_to_the_cell_muB": 0.0, "atoms": ["Nb -1.28 -2.21 0.91", "Nb -1.28 2.22 0.91", "Nb 1.28 2.21 -0.91", "Nb 2.56 0.00 0.91", "Nb 1.28 -2.22 -0.91", "Nb -2.56 0.00 -0.91", "Nb 0.00 0.00 -2.72", "Nb 0.00 0.00 2.73", "Nb -1.35 -2.34 -1.92", "Nb 1.35 2.34 1.92", "Nb 1.35 -2.34 1.92", "Nb -1.35 2.34 -1.92", "Nb 2.70 0.00 -1.92", "Nb -2.70 0.00 1.93"]}}, "run_times": ["PBEsol relaxation of the host alone in the dipole's cell, with a search for lower electronic states, in our DFT code (405 atoms): 86 s on one H200.", "a search of a defect's sites and shapes, with the learned potential PET-MAD, 2 runs (216 to 405 atoms): 62 to 95 s each on 16 vCPUs (AMD EPYC, Intel Xeon).", "PBEsol relaxation of the defect in the dipole's cell, with a search for lower electronic states, in our DFT code, 3 runs (404 atoms): 77 to 85 s each on one H100.", "PBEsol single point of the host alone in the dipole's cell, on a finer mesh, in our DFT code (405 atoms): 27 s on one H200.", "PBEsol single point of the defect in the dipole's cell, on a finer mesh, in our DFT code, 2 runs (404 atoms): 29 s each on one H100.", "r²SCAN single point of the defect in the dipole's cell, with a search for lower electronic states, in our DFT code (404 atoms): 123 s on one H100.", "r²SCAN single point of the host alone in the dipole's cell, with a search for lower electronic states, in our DFT code (405 atoms): 124 s on one H100.", "RPBE single point of the defect in the dipole's cell, with a search for lower electronic states, in our DFT code (404 atoms): 68 s on one H100.", "RPBE single point of the host alone in the dipole's cell, with a search for lower electronic states, in our DFT code (405 atoms): 76 s on one H200.", "PBEsol relaxation of the host alone in the perfect supercell, with a search for lower electronic states, in our DFT code (216 atoms): 707 s on 16 vCPUs (AMD EPYC).", "PBEsol relaxation of the defect in the perfect supercell, with a search for lower electronic states, in our DFT code (215 atoms): 28 s on one H100.", "PBEsol single point of the host alone in the perfect supercell, on a finer mesh, in our DFT code (216 atoms): 22 s on one H200.", "PBEsol single point of the defect in the perfect supercell, on a finer mesh, in our DFT code (215 atoms): 20 s on one H100.", "r²SCAN single point of the defect in the perfect supercell, with a search for lower electronic states, in our DFT code (215 atoms): 42 s on one H100.", "r²SCAN single point of the host alone in the perfect supercell, with a search for lower electronic states, in our DFT code (216 atoms): 1,597 s on 16 vCPUs (AMD EPYC).", "RPBE single point of the defect in the perfect supercell, with a search for lower electronic states, in our DFT code (215 atoms): 25 s on one H100.", "RPBE single point of the host alone in the perfect supercell, with a search for lower electronic states, in our DFT code (216 atoms): 891 s on 16 vCPUs (AMD EPYC)."]}